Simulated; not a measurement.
{"subject": "A substitution in water: the Si–O bond of Si(SiH₃)₃–OH, attacked in water by OH⁻, with 3 further water molecules", "context": "The cluster is a free molecule that stands for one site of silicon, with no lattice to hold it. The etchant is met in TMAH, KOH and ammonia baths. Clusters and etchants are crossed systematically, so this needn't be a workable etch, and one step's rate isn't a film's etch rate.", "cluster_smiles": "[SiH3][Si:1]([SiH3])([SiH3])[OH:2]", "etchant_smiles": "[OH-:3]", "numbered_atoms": "1 is the centre, 2 leaves it, and 3 or an atom like it attacks. Protons on N, O, S and halogens are free to move, so the names are of the starting forms.", "total_charge": -1, "method": {"search": "A learned potential (OrbMol-v2), with a correction for the solvent that we fitted to DFT, searched at random for the complexes, intermediates and saddles, with protons passing directly or by way of the other molecules. It kept only paths on which the named etchant breaks the named bond, though a water may bind the centre too, and which leave the cluster's other bonds whole. So an attack by another of the molecules, on another bond or on a capping group may be faster. Most of that search ran on a quicker network that we taught to copy the potential, which then refined the lowest. All structures are closed shells, so no path by way of radicals, or of the solid's own electrons and holes, was searched.", "structures_and_vibrations": "B3LYP-D4 in PySCF, in a C-PCM continuum of water with SMD's radii (but at least 2 Å for metals), then converged the lowest candidates, followed each saddle downhill to both its ends by relaxations in short steps, and gave the vibrations, by differences of its forces. Its basis is def2-SVP on H to F, and def2-TZVP on heavier atoms without the main groups' f functions, with diffuse functions on N, chalcogens and halogens. Every structure, vibration and energy here is from DFT or beyond. ", "energies": "Final energies are single points by PySCF, in the def2-TZVPD basis with density fitting, in SMD's continuum of water at 25 °C, with SMD18's radii for Br and I and at least 2 Å for each metal. Elements past Kr have def2's scalar-relativistic core potentials, and there is no other relativity, no spin–orbit coupling and no counterpoise correction. The second continuum is C-PCM, with 1.2 times the van der Waals radii (1.32 Å for H, and at least 2.4 Å for metals) and no surface tensions. The values in a vacuum are on the same structures. There most ions with two or more negative charges don't bind their last electrons, which only the basis holds in. CCSD(T) is a composite estimate of its basis limit in a vacuum, with ωB97M-V's solvation energy added: Hartree–Fock in quadruple zeta, MP2's correlation extrapolated from triple and quadruple zeta (both by PySCF), and Psi4's DLPNO-CCSD(T) less its local MP2 in triple zeta, with its normal cut-offs, but for a tight one on pairs and looser ones on triples. The bases are jun-cc-pV(n+d)Z for H, B to F and Al to Cl, cc-pwCVnZ for the d block, and aug-cc-pwCVnZ less its highest diffuse shell for the heavier p block, with core potentials from Cu on. The d block's outer cores and the heavier p block's d shells are correlated, and other cores are frozen. On 14 small reactions of ours, the local approximation was 0.014 eV (0.6% of their mean size) from canonical CCSD(T) on average, and at most 0.04 eV (3%), and bound every complex a little too weakly.", "charges_and_bond_orders": "Charges, Wiberg's bond orders (both in intrinsic atomic orbitals) and frontier levels are ωB97M-V's in SMD. Atoms are numbered by their lines in that point's own structure, and angles are in degrees.", "free_energies": "A free energy adds to each method's energy the zero-point and thermal terms of a rigid rotor and harmonic oscillator, with Grimme's free-rotor entropy for soft modes, at 1 mol/L. Each state is the lowest arrangement that was found for it, with no symmetry number or entropy of conformers, so values are for one bond. Changes of conformer and of hydrogen bonds, the moves of protons away from an intermediate's centre or within the reactants' and products' complexes, and a metal's uptake of water are all taken to be fast.", "barriers_and_rates": "The barrier is the largest rise in free energy along the path, from the separate reactants, their complex, or any intermediate that is reached before that rise's top. B3LYP-D4, with estimated thermal terms, judges which minima off the path are so reached. But where such a minimum seemed deep enough to raise the barrier, and its way in lay within about 30 kJ/mol of that top, ωB97M-V at 25 °C settles it for all methods. Every method's barrier is along the path that is lowest by ωB97M-V, which needn't be its own lowest. Rates are Eyring's, with no tunnelling or recrossing. The continuum is that of pure water at 25 °C at every temperature, which is a rough stand-in for a hot or concentrated bath, and its own entropy is counted in the energy. Bringing molecules together costs a gas's entropy here, so a barrier from the separate reactants probably grows too fast with temperature, by roughly 15 kJ/mol in 100 K, and these rates give no reliable activation energy."}, "known_errors": "These calculations missed their check against measurements, in every method. On 31 measured rates of molecules in water, ωB97M-V's barriers are 13 kJ/mol (17%) off on average, which is over a hundredfold in rate. It orders 49 of 53 clearly different pairs of molecules' rates rightly, but its differences are about as far off as the measured ones are large. Against 19 etch rates of Si, Ge and their compounds, each taken as one site's barrier, it's 27 kJ/mol (30%) off, and orders only 16 of 21 clear pairs rightly, so it doesn't predict selectivities. Its 22 activation energies are 30 kJ/mol (51%) too low on average. No molecule tested an oxidation, fluoride's attack on Si, or any bond of Si or Ge but Si–O, and nothing tested HfO₂, ZrO₂, a low-k film or any III–V compound but AlN. For Si–O bonds, ωB97M-V's barriers are 13 kJ/mol (19%) too high on average for four methylsiloxanes with H₃O⁺ and OH⁻, but 30 (30%) too low against six etch rates of silica. Water's own path also runs in such a bath, so a barrier above water's doesn't mean that this etchant slows the step. In our own tests, three new searches in place of the one, with an earlier and less thorough way of following them up, moved 102 barriers by 4 kJ/mol (6%) on average, 13 of them by over 10, and by at most 26. Converging and vibrating the structures again in a triple-zeta basis on every atom moved 21 smaller cases' barriers by 1.2 kJ/mol (1.4%) on average, and by at most 4. The forces leave out the grid's response. Adding it, on a finer grid, moved 34 structures' free energies by 0.3 kJ/mol on average (0.4% of a typical barrier), and by at most 3.", "separate_reactants": {"about": "The zero of every level is the cluster alone at 1 mol/L, and the etchant together with its waters at 1 mol/L, each in the continuum.", "cluster": {"centre": "Si2", "centre's_charge": 0.52, "centre's_neighbours": [{"atoms": "Si2–O1", "group": "OH, which leaves", "length_ang": 1.682, "bond_order": 0.74, "charge": -0.9, "hydrogen_bonds_accepted": 0}, {"atoms": "Si2–Si3", "group": "SiH₃", "length_ang": 2.348, "bond_order": 0.97, "charge": 0.39, "angle_from_the_leaving_atom": 106}, {"atoms": "Si2–Si4", "group": "SiH₃", "length_ang": 2.355, "bond_order": 0.95, "charge": 0.36, "angle_from_the_leaving_atom": 111}, {"atoms": "Si2–Si5", "group": "SiH₃", "length_ang": 2.355, "bond_order": 0.95, "charge": 0.36, "angle_from_the_leaving_atom": 111}], "highest_filled_eV": -9.275, "lowest_empty_eV": 0.667}, "etchant_with_its_waters": {"molecules": "OH⁻ + 3 H₂O", "highest_filled_eV": -9.85}}, "mechanism": "associative: the centre takes a new group, and the bond breaks afterwards", "lowest_path_found": [{"point": "the reactants' complex", "molecules": "Si₄H₉O⁻ + 4 H₂O", "free_energy_at_25_C_kJ_per_mol": {"ωB97M-V": -18.0, "PBE0-D3(BJ)": -19.9, "r²SCAN-D4": -23.8, "LC-ωPBE-D3(BJ)": -13.8, "CCSD(T)": -21.6, "ωB97M-V in C-PCM": -22.3}, "energy_without_thermal_terms_by_ωB97M-V_kJ_per_mol": -79.1, "centre": "Si2", "centre's_charge": 0.57, "centre's_neighbours": [{"atoms": "Si2–O5", "group": "O, which leaves", "length_ang": 1.623, "bond_order": 0.89, "charge": -1.01, "hydrogen_bonds_accepted": 3}, {"atoms": "Si2–Si1", "group": "SiH₃", "length_ang": 2.361, "bond_order": 0.93, "charge": 0.31, "angle_from_the_leaving_atom": 113}, {"atoms": "Si2–Si3", "group": "SiH₃", "length_ang": 2.361, "bond_order": 0.93, "charge": 0.32, "angle_from_the_leaving_atom": 113}, {"atoms": "Si2–Si4", "group": "SiH₃", "length_ang": 2.361, "bond_order": 0.93, "charge": 0.32, "angle_from_the_leaving_atom": 113}], "imaginary_modes_counted_as_real_per_cm": ["43i", "6i"]}, {"point": "saddle 1", "what": "Between the two ends of its descents, Si2–O8 forms and H23 moves from O8 to O9.", "unstable_mode_per_cm": "619i", "that_mode_mostly_changes": ["O9–H23", "O8–H23"], "free_energy_at_25_C_kJ_per_mol": {"ωB97M-V": 32.3, "PBE0-D3(BJ)": 38.0, "r²SCAN-D4": 30.7, "LC-ωPBE-D3(BJ)": 37.8, "CCSD(T)": 41.4, "ωB97M-V in C-PCM": 31.3}, "energy_without_thermal_terms_by_ωB97M-V_kJ_per_mol": -28.7, "centre": "Si2", "centre's_charge": 0.52, "centre's_neighbours": [{"atoms": "Si2–O5", "group": "OH, which leaves", "length_ang": 1.706, "bond_order": 0.68, "charge": -0.93, "hydrogen_bonds_accepted": 0}, {"atoms": "Si2–Si1", "group": "SiH₃", "length_ang": 2.347, "bond_order": 0.96, "charge": 0.37, "angle_from_the_leaving_atom": 108}, {"atoms": "Si2–Si3", "group": "SiH₃", "length_ang": 2.345, "bond_order": 0.97, "charge": 0.39, "angle_from_the_leaving_atom": 102}, {"atoms": "Si2–Si4", "group": "SiH₃", "length_ang": 2.348, "bond_order": 0.96, "charge": 0.37, "angle_from_the_leaving_atom": 108}, {"atoms": "Si2–O8", "group": "OH₂", "length_ang": 2.716, "bond_order": 0.09, "charge": -0.82, "hydrogen_bonds_accepted": 1, "angle_from_the_leaving_atom": 178}], "other_changing_bonds": [{"atoms": "O8–H23", "length_ang": 1.162, "bond_order": 0.48}, {"atoms": "O9–H23", "length_ang": 1.272, "bond_order": 0.39}]}, {"point": "intermediate 1", "what": "an adduct", "molecules": "Si₄H₁₁O₂⁻ + 3 H₂O", "free_energy_at_25_C_kJ_per_mol": {"ωB97M-V": 10.9, "PBE0-D3(BJ)": 17.5, "r²SCAN-D4": 11.2, "LC-ωPBE-D3(BJ)": 25.4, "CCSD(T)": 17.9, "ωB97M-V in C-PCM": 4.8}, "energy_without_thermal_terms_by_ωB97M-V_kJ_per_mol": -66.3, "centre": "Si2", "centre's_charge": 0.78, "centre's_neighbours": [{"atoms": "Si2–O5", "group": "OH, which leaves", "length_ang": 1.7, "bond_order": 0.68, "charge": -0.92, "hydrogen_bonds_accepted": 0}, {"atoms": "Si2–Si1", "group": "SiH₃", "length_ang": 2.36, "bond_order": 0.91, "charge": 0.28, "angle_from_the_leaving_atom": 123}, {"atoms": "Si2–Si3", "group": "SiH₃", "length_ang": 2.501, "bond_order": 0.74, "charge": 0.15, "angle_from_the_leaving_atom": 85}, {"atoms": "Si2–Si4", "group": "SiH₃", "length_ang": 2.36, "bond_order": 0.91, "charge": 0.28, "angle_from_the_leaving_atom": 123}, {"atoms": "Si2–O8", "group": "OH", "length_ang": 1.853, "bond_order": 0.43, "charge": -0.86, "hydrogen_bonds_accepted": 2, "angle_from_the_leaving_atom": 88}]}, {"point": "saddle 2", "what": "Between the two ends of its descents, Si2–O5 breaks.", "unstable_mode_per_cm": "88i", "that_mode_mostly_changes": ["Si2–O5"], "free_energy_at_25_C_kJ_per_mol": {"ωB97M-V": 34.4, "PBE0-D3(BJ)": 40.7, "r²SCAN-D4": 33.4, "LC-ωPBE-D3(BJ)": 43.2, "CCSD(T)": 41.8, "ωB97M-V in C-PCM": 31.6}, "energy_without_thermal_terms_by_ωB97M-V_kJ_per_mol": -41.3, "centre": "Si2", "centre's_charge": 0.59, "centre's_neighbours": [{"atoms": "Si2–O5", "group": "OH, which leaves", "length_ang": 2.472, "bond_order": 0.13, "charge": -0.91, "hydrogen_bonds_accepted": 2}, {"atoms": "Si2–Si1", "group": "SiH₃", "length_ang": 2.374, "bond_order": 0.91, "charge": 0.3, "angle_from_the_leaving_atom": 176}, {"atoms": "Si2–Si3", "group": "SiH₃", "length_ang": 2.344, "bond_order": 0.94, "charge": 0.35, "angle_from_the_leaving_atom": 78}, {"atoms": "Si2–Si4", "group": "SiH₃", "length_ang": 2.343, "bond_order": 0.94, "charge": 0.35, "angle_from_the_leaving_atom": 78}, {"atoms": "Si2–O6", "group": "OH", "length_ang": 1.683, "bond_order": 0.72, "charge": -0.9, "hydrogen_bonds_accepted": 0, "angle_from_the_leaving_atom": 78}]}, {"point": "the products' complex", "molecules": "Si₄H₉O⁻ + 4 H₂O", "free_energy_at_25_C_kJ_per_mol": {"ωB97M-V": -14.6, "PBE0-D3(BJ)": -16.5, "r²SCAN-D4": -20.4, "LC-ωPBE-D3(BJ)": -10.4, "CCSD(T)": -18.2, "ωB97M-V in C-PCM": -18.9}, "energy_without_thermal_terms_by_ωB97M-V_kJ_per_mol": -79.2, "centre": "Si2", "centre's_charge": 0.57, "centre's_neighbours": [{"atoms": "Si2–O5", "group": "OH₂, which leaves", "length_ang": 5.147, "bond_order": 0, "charge": -0.88, "hydrogen_bonds_accepted": 0}, {"atoms": "Si2–Si1", "group": "SiH₃", "length_ang": 2.361, "bond_order": 0.93, "charge": 0.32}, {"atoms": "Si2–Si3", "group": "SiH₃", "length_ang": 2.361, "bond_order": 0.93, "charge": 0.32}, {"atoms": "Si2–Si4", "group": "SiH₃", "length_ang": 2.361, "bond_order": 0.93, "charge": 0.31}, {"atoms": "Si2–O6", "group": "O", "length_ang": 1.623, "bond_order": 0.89, "charge": -1.01, "hydrogen_bonds_accepted": 3}]}], "barrier": {"at_25_C_kJ_per_mol": {"ωB97M-V": 52.3, "PBE0-D3(BJ)": 60.7, "r²SCAN-D4": 57.2, "CCSD(T)": 63.4, "ωB97M-V in C-PCM": 53.9}, "range_over_the_methods_kJ_per_mol": 11.1, "that_range_as_percent_of_ωB97M-V's_barrier": 21, "by_ωB97M-V_it_runs": "from the reactants' complex to saddle 2", "its_parts_by_ωB97M-V_kJ_per_mol": {"energy_in_a_vacuum": 26.0, "the_continuum": 11.9, "zero_point_energy": 2.5, "thermal_enthalpy": -6.2, "minus_T_times_entropy": 18.2}, "the_same_rise_by_the_structures'_B3LYP-D4_kJ_per_mol": 70.3}, "rates": [{"celsius": 25, "barrier_by_ωB97M-V_kJ_per_mol": 52.3, "log10_of_the_rate_per_second_with_1_mol_per_L_of_etchant": {"ωB97M-V": 3.6, "PBE0-D3(BJ)": 2.2, "r²SCAN-D4": 2.8, "LC-ωPBE-D3(BJ)": 2.8, "CCSD(T)": 1.7, "ωB97M-V in C-PCM": 3.4}, "log10_of_the_dilute_rate_constant_from_the_separate_reactants_by_ωB97M-V_L_per_mol_s": 6.8}, {"celsius": 80, "barrier_by_ωB97M-V_kJ_per_mol": 54.8, "log10_of_the_rate_per_second_with_1_mol_per_L_of_etchant": {"ωB97M-V": 4.8, "PBE0-D3(BJ)": 3.5, "r²SCAN-D4": 4.0, "LC-ωPBE-D3(BJ)": 4.1, "CCSD(T)": 3.1, "ωB97M-V in C-PCM": 4.5}}], "starts_in_the_search": 10134, "series": ["Si–OH, with H or SiH₃ on the centre, in which what changes is the number of SiH₃ groups on the centre", "Si(SiH₃)₃–OH with each etchant"], "structures_ang": {"the separate cluster": ["O 1.769 0.957 -0.796", "Si 0.400 0.199 -0.180", "Si 0.738 -2.098 -0.523", "Si 0.139 0.630 2.121", "Si -1.545 0.896 -1.312", "H 1.812 1.925 -0.749", "H 1.955 -2.570 0.191", "H -0.440 -2.839 0.001", "H 0.890 -2.403 -1.970", "H 1.317 0.153 2.893", "H -0.026 2.088 2.373", "H -1.073 -0.075 2.619", "H -1.761 2.358 -1.143", "H -2.724 0.178 -0.758", "H -1.449 0.602 -2.767"], "the reactants' complex": ["Si -0.803 -2.570 1.441", "Si 0.155 -1.024 -0.065", "Si 2.478 -1.439 -0.029", "Si -0.591 -1.674 -2.209", "O -0.217 0.515 0.291", "O 1.710 2.214 0.858", "O -1.829 0.964 2.347", "O -1.363 2.027 -1.531", "O 0.508 4.039 -0.913", "H -0.443 -3.966 1.062", "H -2.291 -2.483 1.458", "H -0.334 -2.355 2.840", "H 3.213 -0.582 -1.002", "H 2.765 -2.859 -0.381", "H 3.071 -1.186 1.315", "H -0.241 -3.098 -2.479", "H 0.023 -0.852 -3.290", "H -2.070 -1.545 -2.345", "H 0.999 3.502 -0.252", "H 1.638 2.421 1.801", "H -1.234 0.788 1.561", "H -2.682 0.579 2.100", "H -0.960 1.425 -0.831", "H -2.271 2.186 -1.235", "H 0.981 1.543 0.681", "H -0.211 3.429 -1.195"], "saddle 1": ["Si -2.589 -0.134 1.089", "Si -0.777 -1.604 0.832", "Si 0.040 -1.645 -1.366", "Si 0.913 -1.227 2.418", "O -1.348 -3.199 1.033", "O 1.715 2.126 -2.831", "O 2.791 1.228 -0.364", "O 0.188 0.902 0.424", "O -0.516 2.253 -1.473", "H -3.814 -0.880 1.510", "H -2.925 0.561 -0.182", "H -2.338 0.900 2.130", "H -0.161 -3.002 -1.951", "H -0.673 -0.679 -2.241", "H 1.493 -1.347 -1.430", "H 2.252 -1.096 1.786", "H 0.996 -2.374 3.371", "H 0.664 -0.007 3.233", "H -1.742 -3.417 1.890", "H 0.819 2.200 -2.356", "H 2.583 1.568 -1.260", "H 1.888 1.061 0.012", "H -0.188 1.539 -0.472", "H 0.037 1.446 1.210", "H -1.245 1.797 -1.916", "H 1.938 3.031 -3.095"], "intermediate 1": ["Si 0.183 1.699 -2.050", "Si 0.585 0.106 -0.356", "Si 2.957 0.886 -0.210", "Si 1.336 -1.978 -1.171", "O 0.523 0.482 1.300", "O -1.788 -2.307 1.588", "O -2.961 1.347 0.735", "O -1.186 -0.428 -0.252", "O -1.845 0.124 3.020", "H -1.085 1.558 -2.832", "H 0.138 3.072 -1.460", "H 1.294 1.717 -3.047", "H 3.802 0.107 0.762", "H 3.771 0.850 -1.473", "H 3.123 2.305 0.265", "H 2.422 -1.806 -2.180", "H 1.932 -2.781 -0.058", "H 0.310 -2.866 -1.801", "H -2.352 0.636 2.353", "H -0.981 -2.812 1.768", "H -2.605 2.236 0.590", "H -2.311 0.735 0.294", "H -1.539 -1.678 0.857", "H -1.515 -0.732 -1.111", "H -1.892 -0.799 2.689", "H -0.316 0.327 1.779"], "saddle 2": ["Si 0.433 3.106 1.469", "Si 0.366 0.887 0.629", "Si 2.469 0.597 -0.364", "Si 0.055 -0.434 2.539", "O 0.150 -1.374 -0.348", "O -0.953 1.065 -0.402", "O -2.654 -0.986 -2.607", "O -2.282 -2.247 -0.127", "O 0.117 -1.247 -2.937", "H 1.551 3.245 2.451", "H -0.810 3.520 2.190", "H 0.668 4.144 0.419", "H 2.338 0.598 -1.848", "H 3.417 1.699 -0.020", "H 3.127 -0.675 0.040", "H -1.332 -0.977 2.564", "H 0.232 0.341 3.804", "H 1.001 -1.581 2.606", "H 0.814 -1.985 0.000", "H -1.177 0.249 -0.878", "H -2.666 -1.418 -1.723", "H -1.701 -1.017 -2.850", "H -2.667 -1.814 0.648", "H -1.309 -1.936 -0.150", "H 0.202 -1.307 -1.921", "H 0.610 -0.451 -3.183"], "the products' complex": ["Si -2.797 0.208 -0.615", "Si -0.818 -0.298 0.569", "Si -0.708 -2.654 0.689", "Si -1.176 0.443 2.783", "O 2.424 0.352 -3.374", "O 0.503 0.358 -0.107", "O 1.964 2.010 1.365", "O 2.409 -1.204 -1.026", "O 0.254 1.785 -2.303", "H -2.750 -0.290 -2.019", "H -3.051 1.676 -0.676", "H -3.979 -0.421 0.042", "H 0.454 -3.115 1.500", "H -1.940 -3.206 1.323", "H -0.582 -3.279 -0.658", "H -1.392 1.916 2.854", "H -2.383 -0.211 3.367", "H -0.023 0.122 3.671", "H 2.530 -0.241 -2.597", "H 1.682 0.937 -3.101", "H 2.342 1.467 2.072", "H 1.419 1.371 0.819", "H 3.174 -1.089 -0.442", "H 1.690 -0.620 -0.633", "H 0.422 2.709 -2.065", "H 0.330 1.275 -1.438"]}, "run_times": ["search by a learned potential (OrbMol-v2) plus a model of solvation (26 atoms): 644 s on 32 vCPUs (AMD EPYC).", "convergence of saddles, with the descents to their ends, by B3LYP-D4 in C-PCM water, in PySCF, 2 runs (26 atoms): 465 to 474 s each on 8 vCPUs (AMD EPYC, Intel Xeon).", "relaxation of the lowest candidates by B3LYP-D4 in C-PCM water, in PySCF, 3 runs (26 atoms): 398 to 1,493 s each on 8 vCPUs (AMD EPYC, Intel Xeon).", "vibrations by B3LYP-D4 in C-PCM water, in PySCF, 6 runs (15 to 26 atoms): 125 to 1,556 s each on 16 vCPUs (AMD EPYC, Intel Xeon).", "search by a learned potential (OrbMol-v2) plus a model of solvation, 2 runs (11 to 15 atoms): 21 to 298 s each on 16 vCPUs (AMD EPYC).", "relaxation of the lowest candidates by B3LYP-D4 in C-PCM water, in PySCF, 3 runs (3 to 15 atoms): 17 to 108 s each on 4 vCPUs (AMD EPYC).", "vibrations by B3LYP-D4 in C-PCM water, in PySCF, 2 runs (3 to 11 atoms): 7 to 101 s each on 4 vCPUs (AMD EPYC).", "search by a learned potential (OrbMol-v2) plus a model of solvation (3 atoms): 10 s on 4 vCPUs (AMD EPYC).", "def2-TZVPD single points in PySCF, in four functionals in SMD water, and in ωB97M-V also in C-PCM and a vacuum, 8 runs (3 to 26 atoms): 18 to 892 s each on 4 vCPUs (AMD EPYC)."]}